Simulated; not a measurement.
{"film": "amorphous In–Ga–Zn oxide (In:Ga:Zn = 5:1:6)", "defect": "an oxygen vacancy", "series": "Oxygen vacancies in amorphous In–Ga–Zn oxide (In:Ga:Zn = 5:1:6), from site to site", "method": "Plane-wave PAW DFT in our DFT code, at the one k-point (¼, ¼, ¼) and at the film's own fixed lattice. r²SCAN found the structures, with the middle of a smooth cutoff at 330 eV in the searches and then at 540 eV. HSE06, DD-PBE0 and HISS are single points at those structures, at 510 eV. DD-PBE0 has 1/ε∞ = 0.256 of exact exchange, by the film's calculated ε∞, and HISS is a double range-separated hybrid. An even number of electrons was relaxed without spin, and then tested for a lower magnetic state in r²SCAN, but in the hybrids only at saddles with a narrow gap. \"HSE06, relaxed\" is no single point, but has each structure converged again in HSE06. At each charge DFT relaxed starting structures about the site, and for a full shell that stayed there a learned potential proposed more. The lowest form at the site was taken, which needn't be the lowest in the cell. Where hops were searched, it then settled, step by step, into any lower minimum that it reaches with its electrons kept, either over less than 0.2 eV or, if that minimum is no hop away, by a way no higher than its lowest hop. Values are for the settled form unless they say otherwise. A vacancy lies at that O site of the perfect film which is left over when all O are matched to those by the least movement, so it can move while trapped electrons stay on some of the same metals. An ionised one often settles at another site, and its main level then includes that move. Annealing, which wasn't done, would let an ionised one find lower sites and the glass close up further about it, and so raise its levels. A hop moves an O or H by over 1.5 Å to another site, or changes what an H is bonded to. It keeps any trapped electrons at every minimum and saddle on its way, and in r²SCAN has a barrier back of at least 0.15 eV. Its barrier is r²SCAN's highest saddle over the start, with no zero-point energy or correction for images. Where it has several, those within 0.1 eV of that one were tested too, and some lower ones, as where its prefactor is large. Its rate adds the waiting time over any of them that lengthens the wait by a quarter or more in some method. An untested one may still be the slowest. A rate is along that one way, and counts no time in any minimum but the start. A hop's end may fall further. A single hop may be undone, so these aren't the activation energies of diffusion. Climbing-image nudged elastic bands (NEBs) ran towards the likeliest neighbouring minima. A saddle was sought at each hump, and any that converged was relaxed down both sides, until saddles, or NEBs with no hump, joined the two ends, or a few rounds had run. The lowest hops found are given, with each sort of end in turn. Rates are from harmonic transition-state theory with quantum modes and no thermal expansion, times Skodje and Truhlar's tunnelling factor for a parabolic barrier. A prefactor is one saddle's rate divided by exp(−barrier/kT), so it includes the zero-point energy, which the barrier leaves out. Every method's rate has r²SCAN's prefactor, in which any other mode within 15 cm⁻¹ of zero counts as 15. The modes are the whole cell's, at the lower cutoff. Structures and charges are r²SCAN's. In, Ga and Zn count as bonded to O within 2.65, 2.35 and 2.5 Å, and to H within 2.45, 2.2 and 2.25. A bond to O is broken or made if it passes that by 0.15 Å on both sides. Coordinates are in Å from the O, the vacant site, the H or the middle of two H.", "film's_making": "The film is modelled by 7 cubic, periodic and stoichiometric cells of 162 atoms, with no surface and no hydrogen of their own. A learned potential cooled each from a melt, at 10 K/ps from 1,900 to 700 K, at no pressure. 1 more of this film's cells was dropped for beginning to crystallise. r²SCAN relaxed the cells to zero pressure, though a cube keeps a shear stress of about 1 GPa, and aged them: it put a vacancy (neutral, and +2) or a proton at each O, or a hydride beside each metal atom, relaxed, undid that and relaxed again, and kept any form that was over 0.04 eV lower with no O–O or metal–metal bond. A wider search can still find lower ones. A sputtered or ALD film isn't made so, and its structure may differ.", "known_errors": "At 34 sites r²SCAN's search was repeated with twice the effort and another seed. Of their 50 lowest barriers, 37 stayed within 0.05 eV. The rest moved by a median of 24%, and three several-fold, mostly as the defect began in another form. At the full cutoff and with opposite finite differences, 12 hops' r²SCAN prefactors moved by 0.08 of a decade (root mean square; 20%), but the harmonic approximation itself wasn't tested. Converged again in cells eight times as large, in r²SCAN at the lower cutoff, 61 barriers moved by 0.10 eV (root mean square; 12% of their mean), and most where the defect rearranges the film widely. Nine more had saddles whose filled level lay over r²SCAN's conduction edge or within 0.3 eV of it, and at least four of those ionised. Even with their electrons kept at the defect, the nine fell by 25% on average (17% in HSE06 at those structures), and two by over 75%. At the same structures, 31 r²SCAN barriers differed in VASP by 0.05 eV (root mean square; 6%). Against the RPA at the same structures, 36 barriers of defects with H were on average 12% lower in r²SCAN, and 7 to 8% in HSE06 and DD-PBE0, while HISS's scattered by 12%. For 24 of bare vacancies, the root mean square difference was 5% in HSE06 and DD-PBE0, 10% in r²SCAN and 14% in HISS. ", "lab_check": "We found no measured barrier or rate that is known to be this defect's, so these values are unchecked. Models of films' anneals and transistors' drift that were built on like calculations have missed their tests against measurements.", "cell": {"atoms": "In30 Ga6 Zn36 O90", "side_Å": 12.78, "film's_density_g/cm³": 6.14}, "site": "cell 3, site 131 (In3Zn), an O that was chosen at random, apart from its cell's others, but its defect then led to a lower form of the cell, in which it needn't be a typical one", "charges": [{"charge": "+2", "start": {"vacant_O_site_in_the_perfect_film": {"its_metals_(and_how_many_O_each_has)": "Zn at 1.95 Å (4 O), In at 2.14 Å (6 O), In at 2.21 Å (5 O), In at 2.26 Å (6 O)", "Bader_charge_e": -1.29, "electron's_potential_energy_over_the_mean_at_O_eV": -0.23}}, "search": "11 relaxations at neighbouring places, 19 NEBs and 20 saddles", "hops": [{"hop": "the vacancy moves", "saddles_on_the_way": 3, "at_the_highest": "a rearrangement on the way", "film's_change": {"furthest_move": "O by 2.99 Å", "move_over_0.5_Å": "6 O, 4 Zn and 2 In", "bonds_broken": "6 In–O, 1 Ga–O and 4 Zn–O", "bonds_made": "5 In–O and 4 Zn–O"}, "saddle": {"its_unstable_mode_moves_most": "O", "moving_O's_metals": "Zn at 1.93 Å (4 O), Zn at 1.99 Å (4 O), In at 2.14 Å (6 O)", "atoms_within_3.5_Å_of_the_moving_O_xyz": "O 0.00 0.00 0.00; Zn 1.22 1.49 0.07; Zn -0.96 -1.22 1.24; In -0.18 -0.02 -2.13; O 0.77 2.08 -1.82; O -2.21 0.73 -1.67; O -2.70 -0.22 1.08; O 2.78 0.44 0.83; Zn 1.89 -1.23 1.89; O 0.18 -0.91 2.84; In -2.44 1.78 0.15; O -0.66 -2.08 -2.27; In 0.41 -3.07 -0.76; O 1.98 -0.32 -2.65; O -1.01 -3.14 0.77", "imaginary_wavenumber_cm⁻¹": 78}, "end": {"metals_about_the_emptied_site": "In2Zn2"}, "end_over_the_start_eV": {"r²SCAN": -1.32, "HSE06": -1.39, "DD-PBE0": -1.39, "HISS": -1.47, "HSE06, relaxed": -1.39}, "barrier_eV": {"r²SCAN": 0.31, "HSE06": 0.33, "DD-PBE0": 0.33, "HISS": 0.36, "HSE06, relaxed": 0.32}, "barrier's_range_across_methods": {"eV": 0.06, "percent_of_their_mean": 18}, "zero-point_change_eV": 0.0, "other_saddles_that_slow_it": [{"over_r²SCAN's_highest_eV": {"r²SCAN": -0.03, "HSE06": 0.01, "DD-PBE0": 0.01, "HISS": 0.04}, "imaginary_wavenumber_cm⁻¹": 96, "zero-point_change_eV": -0.02, "prefactor_THz": {"100 °C": 3.7, "250 °C": 3.6, "400 °C": 3.5}}], "rates": {"100 °C": {"prefactor_THz": 1.2, "log10_of_the_rate_per_second": {"r²SCAN": 7.9, "HSE06": 7.5, "DD-PBE0": 7.4, "HISS": 6.9, "HSE06, relaxed": 7.6}, "range_in_decades": 1.0}, "250 °C": {"prefactor_THz": 1.2, "log10_of_the_rate_per_second": {"r²SCAN": 9.1, "HSE06": 8.7, "DD-PBE0": 8.7, "HISS": 8.3, "HSE06, relaxed": 8.8}, "range_in_decades": 0.7}, "400 °C": {"prefactor_THz": 1.2, "log10_of_the_rate_per_second": {"r²SCAN": 9.7, "HSE06": 9.5, "DD-PBE0": 9.4, "HISS": 9.1, "HSE06, relaxed": 9.5}, "range_in_decades": 0.6}}, "notes": ["Its rates count the other saddle given too, while the barrier and the prefactor beside them are those of r²SCAN's highest alone. A height over it is from single points at both saddles, as the search left them, with spin tested only at a narrow gap. Relaxed HSE06 takes HSE06's."]}, {"hop": "the vacancy moves", "saddles_on_the_way": 2, "at_the_highest": "a rearrangement on the way", "film's_change": {"furthest_move": "O by 3.11 Å", "move_over_0.5_Å": "3 O, 2 Zn and 1 In", "bonds_broken": "5 In–O and 3 Zn–O", "bonds_made": "5 In–O and 3 Zn–O"}, "saddle": {"its_unstable_mode_moves_most": "O", "moving_O's_metals": "Zn at 1.92 Å (3 O), Zn at 1.98 Å (4 O), In at 2.10 Å (6 O)", "atoms_within_3.5_Å_of_the_moving_O_xyz": "O 0.00 0.00 0.00; Zn 1.56 -1.09 -0.24; Zn -1.30 -0.90 -1.18; In -0.61 1.33 1.51; Zn 0.84 1.24 -2.26; O -0.05 -0.42 -2.75; O 1.11 1.06 2.54; O -2.81 0.34 -1.33; O 2.90 -1.04 1.16; O -2.71 1.43 1.43; O 1.74 -2.50 -1.49; O 2.62 1.30 -1.74; In 1.54 -0.88 2.95; O -1.24 -2.80 -1.62", "imaginary_wavenumber_cm⁻¹": 68}, "end": {"metals_about_the_emptied_site": "In2Zn2"}, "end_over_the_start_eV": {"r²SCAN": -0.55, "HSE06": -0.55, "DD-PBE0": -0.56, "HISS": -0.58, "HSE06, relaxed": -0.55}, "barrier_eV": {"r²SCAN": 0.44, "HSE06": 0.51, "DD-PBE0": 0.51, "HISS": 0.57, "HSE06, relaxed": 0.51}, "barrier's_range_across_methods": {"eV": 0.12, "percent_of_their_mean": 24}, "zero-point_change_eV": -0.03, "other_saddles_that_slow_it": [{"over_r²SCAN's_highest_eV": {"r²SCAN": -0.03, "HSE06": -0.02, "DD-PBE0": -0.03, "HISS": -0.03}, "imaginary_wavenumber_cm⁻¹": 79, "zero-point_change_eV": -0.02, "prefactor_THz": {"100 °C": 13.0, "250 °C": 13.0, "400 °C": 13.0}}], "rates": {"100 °C": {"prefactor_THz": 34.0, "log10_of_the_rate_per_second": {"r²SCAN": 7.2, "HSE06": 6.4, "DD-PBE0": 6.3, "HISS": 5.6, "HSE06, relaxed": 6.3}, "range_in_decades": 1.6}, "250 °C": {"prefactor_THz": 32.0, "log10_of_the_rate_per_second": {"r²SCAN": 8.8, "HSE06": 8.2, "DD-PBE0": 8.2, "HISS": 7.7, "HSE06, relaxed": 8.2}, "range_in_decades": 1.1}, "400 °C": {"prefactor_THz": 32.0, "log10_of_the_rate_per_second": {"r²SCAN": 9.8, "HSE06": 9.3, "DD-PBE0": 9.3, "HISS": 8.9, "HSE06, relaxed": 9.3}, "range_in_decades": 0.9}}, "notes": ["Its rates count the other saddle given too, while the barrier and the prefactor beside them are those of r²SCAN's highest alone. A height over it is from single points at both saddles, as the search left them, with spin tested only at a narrow gap. Relaxed HSE06 takes HSE06's."]}, {"hop": "the vacancy moves", "saddles_on_the_way": 1, "film's_change": {"furthest_move": "O by 2.29 Å", "move_over_0.5_Å": "1 O, 1 Zn and 1 In", "bonds_broken": "2 In–O and 2 Zn–O", "bonds_made": "2 In–O and 1 Zn–O"}, "saddle": {"its_unstable_mode_moves_most": "O", "moving_O's_metals": "In at 1.98 Å (5 O), In at 2.09 Å (5 O), In at 2.27 Å (5 O)", "atoms_within_3.5_Å_of_the_moving_O_xyz": "O 0.00 0.00 0.00; In -1.25 -0.57 -1.43; In 1.01 1.82 0.15; In 0.79 -1.18 1.77; O 1.36 0.93 2.00; O -1.30 -1.42 2.26; O -1.52 -2.62 -0.50; O 1.23 2.38 -1.85; In -2.46 0.44 2.26; O 1.29 -3.08 1.04", "imaginary_wavenumber_cm⁻¹": 34}, "end": {"metals_about_the_emptied_site": "In4"}, "end_over_the_start_eV": {"r²SCAN": 0.46, "HSE06": 0.47, "DD-PBE0": 0.48, "HISS": 0.55, "HSE06, relaxed": 0.47}, "barrier_eV": {"r²SCAN": 0.65, "HSE06": 0.59, "DD-PBE0": 0.59, "HISS": 0.57}, "barrier's_range_across_methods": {"eV": 0.08, "percent_of_their_mean": 14}, "zero-point_change_eV": 0.01, "rates": {"100 °C": {"prefactor_THz": 2.9, "log10_of_the_rate_per_second": {"r²SCAN": 3.6, "HSE06": 4.5, "DD-PBE0": 4.5, "HISS": 4.8}, "range_in_decades": 1.1}, "250 °C": {"prefactor_THz": 3.2, "log10_of_the_rate_per_second": {"r²SCAN": 6.2, "HSE06": 6.8, "DD-PBE0": 6.8, "HISS": 7.0}, "range_in_decades": 0.8}, "400 °C": {"prefactor_THz": 3.4, "log10_of_the_rate_per_second": {"r²SCAN": 7.6, "HSE06": 8.1, "DD-PBE0": 8.1, "HISS": 8.3}, "range_in_decades": 0.6}}, "notes": ["At the saddle, relaxing in HSE06 led to another structure, with a move of 0.7 Å, so that has no value.", "In HISS there is little or no barrier back, so the end wouldn't last."]}]}, {"charge": "0", "start": {"vacant_O_site_in_the_perfect_film": {"its_metals_(and_how_many_O_each_has)": "Zn at 1.95 Å (4 O), In at 2.14 Å (6 O), In at 2.21 Å (5 O), In at 2.26 Å (6 O)", "Bader_charge_e": -1.29, "electron's_potential_energy_over_the_mean_at_O_eV": -0.23}, "trapped_electrons": {"of_the_highest_filled_level": "In with 3 O has 22% (and gains 0.80 e), Zn with 3 O has 14% (and gains 0.29 e)", "closest_of_those_metals": "In–Zn at 2.72 Å, against 3.46 in the perfect film"}}, "search": "12 relaxations at neighbouring places, 13 NEBs and 12 saddles", "ionising": "It can give electrons to the conduction band. In r²SCAN the lowest such way found has its top 0.09 eV over the start. That is only an upper bound, and has no rate, since the band lies well over its true edge at this k-point.", "hops": "None with a converged saddle and its electrons trapped all the way was found within about 3.5 eV, which doesn't show that there is none."}], "note_on_the_runs": "A run of rough relaxations has up to four, with the time of all and the steps of the longest.", "run_times": ["rough r²SCAN relaxations of a search, in our DFT code, 18 runs (161 atoms): 67 to 565 s each on 8 vCPUs (AMD EPYC, Intel Xeon).", "rough r²SCAN bands, with their saddles and descents, in our DFT code, 162 runs (161 atoms): 61 to 2,201 s each on 8 vCPUs (AMD EPYC, Intel Xeon).", "r²SCAN saddle search and single point, in our DFT code, 4 runs (161 atoms): 202 to 793 s each on 8 vCPUs (AMD EPYC, Intel Xeon).", "single points in HSE06, DD-PBE0, HISS, with the search for lower states, in our DFT code, 3 runs (161 atoms): 42 to 55 s each on one H100.", "HSE06 saddle search and single point, in our DFT code (161 atoms): 30 s on one H100.", "r²SCAN relaxation and single point, in our DFT code, 3 runs (161 atoms): 218 to 427 s each on 8 vCPUs (AMD EPYC, Intel Xeon).", "HSE06 relaxation and single point, in our DFT code, 2 runs (161 atoms): 22 to 23 s each on one H100.", "the whole cell's rough r²SCAN force constants, by finite differences, in our DFT code, 3 runs (161 atoms): 10,865 to 24,750 s each on 4 vCPUs (AMD EPYC, Intel Xeon).", "the whole cell's rough r²SCAN force constants, by finite differences, in our DFT code, 4 runs (161 atoms): 178 to 218 s each on one H100.", "single points in HSE06, DD-PBE0, HISS, with the search for lower states, in our DFT code, 3 runs (161 atoms): 1,164 to 1,576 s each on 16 vCPUs (Intel Xeon).", "HSE06 saddle search and single point, in our DFT code, 2 runs (161 atoms): 723 to 6,455 s each on 16 vCPUs (AMD EPYC, Intel Xeon).", "HSE06 relaxation and single point, in our DFT code (161 atoms): 326 s on 16 vCPUs (AMD EPYC).", "single points in r²SCAN, HSE06, DD-PBE0, HISS, with the search for lower states, in our DFT code, 5 runs (161 atoms): 47 to 64 s each on one H100."]}